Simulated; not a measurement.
{"series": "Reactions of PtCl2(CO)2 in the gas: insertion at Pt–Cl", "what_changes": "the other molecule", "about": "These values are gathered from the members' own records, and the series may have further members that aren't given here. A pair of members is compared in the methods that have both. The methods disagree on it if two put it in opposite orders, each by more than any stated margin, and it's otherwise too close to tell if one is within that margin. Signs are counted likewise. A percentage is null where the mean size is within the margin. Agreement between methods doesn't show that they're right.", "quantities": [{"quantity": "the reaction's enthalpy at 298 K, in kJ/mol", "methods_and_checks": ["Single points in def2-TZVPD in PySCF, on ωB97X-D3(BJ) structures (or in a few cases ωB97X-V's) that the learned potential OrbMol-v2 proposed, with harmonic thermal terms. Each is one reaction of free molecules in the gas, which was listed by rule, and the pair may react faster in another way. Against measurements on small molecules, ωB97M-V missed three of our five marks. Its reaction enthalpies are off by 7 kJ/mol on average (8%) in 27 cases with no transition metal, which passed, and by 20 (24%) in 14 with one, which missed. Its 16 rates of abstraction are off threefold on average, which passed. Its 12 other rates are off twentyfold, and their changes between like cases by 106%, which missed. The worst are its only two of transition metals: Ti(NMe2)4 with NH3 is ten million times too slow, for no known reason, and Fe(CO)4 with H2, which changes spin, 20,000 times too fast. Its 20 activation energies are off by 7 kJ/mol (42%), which missed. In that order CCSD(T), which lacks that Ti case, is off by 6%, 16%, elevenfold, eightfold and 21%. Four more cases have no calculated rate. Nearly all the rates are of silanes and germanes, and none is of Mo, W, Ru, Rh or Ir, nor of an exchange between centres, a silylation, an addition to an oxo or a transfer of O."], "members": [{"member": "PtCl2(CO)2 + GeH2 → Pt(GeH2Cl)Cl(CO)2", "note": "Its own record has doubts.", "ωB97M-V": -266.8, "PW6B95-D3(BJ)": -264.8, "PBE0-D3(BJ)": -274.9, "r²SCAN-D4": -272.1}, {"member": "PtCl2(CO)2 + SiCl2 → Pt(SiCl3)Cl(CO)2", "note": "Its own record has doubts.", "ωB97M-V": -263.8, "PW6B95-D3(BJ)": -259.7, "PBE0-D3(BJ)": -271.5, "r²SCAN-D4": -266.3}, {"member": "PtCl2(CO)2 + SiF2 → Pt(SiClF2)Cl(CO)2", "note": "Its own record has doubts.", "ωB97M-V": -261.6, "PW6B95-D3(BJ)": -260.6, "PBE0-D3(BJ)": -271.9, "r²SCAN-D4": -274.4}, {"member": "PtCl2(CO)2 + SiH2 → Pt(SiH2Cl)Cl(CO)2", "note": "Its own record has doubts.", "ωB97M-V": -349.7, "PW6B95-D3(BJ)": -352.0, "PBE0-D3(BJ)": -358.0, "r²SCAN-D4": -357.0}, {"member": "PtCl2(CO)2 + SiHCl → Pt(SiHCl2)Cl(CO)2", "note": "Its own record has doubts.", "ωB97M-V": -312.8, "PW6B95-D3(BJ)": -311.4, "PBE0-D3(BJ)": -319.7, "r²SCAN-D4": -317.9}], "agreement": {"margin": 4.0, "all methods": {"on_each_member's_sign": {"agree": 5, "disagree": 0}, "on_each_pair's_order": {"agree": 7, "disagree": 0, "too_close_to_tell": 3}}, "PW6B95-D3(BJ) against ωB97M-V": {"on_each_member's_sign": {"agree": 5, "disagree": 0}, "on_each_pair's_order": {"agree": 8, "disagree": 0, "too_close_to_tell": 2}, "mean_difference": 1.24, "mean_absolute_difference_as_percent_of_the_mean_size": 0.7, "mean_absolute_difference_in_changes_between_members_as_percent_of_their_mean_size": 6.1}, "PBE0-D3(BJ) against ωB97M-V": {"on_each_member's_sign": {"agree": 5, "disagree": 0}, "on_each_pair's_order": {"agree": 7, "disagree": 0, "too_close_to_tell": 3}, "mean_difference": -8.26, "mean_absolute_difference_as_percent_of_the_mean_size": 2.8, "mean_absolute_difference_in_changes_between_members_as_percent_of_their_mean_size": 3.3}, "r²SCAN-D4 against ωB97M-V": {"on_each_member's_sign": {"agree": 5, "disagree": 0}, "on_each_pair's_order": {"agree": 7, "disagree": 0, "too_close_to_tell": 3}, "mean_difference": -6.6, "mean_absolute_difference_as_percent_of_the_mean_size": 2.3, "mean_absolute_difference_in_changes_between_members_as_percent_of_their_mean_size": 10.1}}}]}